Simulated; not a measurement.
{"title": "Diffusion of I through Cu, as an interstitial", "series": ["I in elemental metals, between the sites", "Light impurities in Cu, between the sites"], "method": "Plane-wave PAW DFT in VASP 6.6.1, in a neutral periodic cell of the ideal crystal, of fixed size, with no spin–orbit coupling. The supercells have no spin, though PBEsol tested the guest's main structures for a moment. The learned potentials PET-MAD-S 1.6 and PET-OMat-S 1.0 proposed structures and shaped the optimiser's steps, and give none of the values. r²SCAN relaxed them with quicker settings: a coarse 2×2×2 k-mesh, a smearing of 0.2 eV, a cutoff of 400 eV, and softer PAW datasets, some with fewer semicore shells. Those also gave the guest's force constants, by central differences with the host held still. Its final energies are single points at 500 eV, with the recommended or harder datasets, on a 6×6×6 mesh in the coarse mesh's density (Harris's energy), extrapolated from a smearing of 0.1 eV to none. For those each structure was given any symmetry that it had within 0.1 Å, and stretched to those datasets' lattice, which was relaxed at 800 eV. r²SCAN+rVV10, PBEsol and RPBE gave single points at those structures on the coarse mesh, stretched to each one's own lattice (for r²SCAN+rVV10 only to first order, by the pressure), and take r²SCAN's correction for the mesh and its force constants. Each relaxed its own gases and elements.", "search": "Between them the potentials found 13 forms and tried 133 paths. r²SCAN's runs on those that could matter numbered 33 for single points, 1 for relaxations and 3 for searches for saddles. Each new saddle that converged was followed down to its ends. Twenty random cases were searched again, harder and from another seed but with the same potentials. They gave no path that was over 0.02 eV (1%) lower. The guest may push out a host atom that stays near, but the crystal has no other defect. In a real film, grain boundaries are often much faster than the lattice.", "definitions": "A migration barrier is the highest saddle of the lowest path found on which the guest can travel without end in those directions, over its lowest form. Directions are on the conventional cell's three axes. The diffusivity is a lone interstitial's, from harmonic transition-state theory for each hop found, summed over the crystal's network of them. It counts only the guest's own vibrations, and leaves out the host's, tunnelling, recrossing, expansion, melting and changes of phase. The theory fails where a barrier is under a few kT, and an error of 0.1 eV is 0.75 decades at 400 °C. The activation energy and D₀ are those of the tangent to ln D against 1/kT. The permeability is the interstitials' steady flux times a film's thickness, with 1 bar of each named gas on one side and no guest on the other. It assumes a dilute solution, surfaces in equilibrium with the gases, and that no compound of the guest forms, so under a reactive gas it's only a coefficient, to be scaled down to the guest's real activity. A relaxation volume is the defect's swelling of the crystal at a fixed shape: the rise in the cell's pressure times its volume, over the bulk modulus for an even scaling of the perfect crystal. A free crystal's can differ much where the crystal is anisotropic or its atoms shift under pressure, and a small one even in sign. The strain energy is roughly what the even swelling would release, and hasn't been taken off.", "known_errors": "We found no sound measurement for this sort of guest and host, so these values are unchecked. In tests, a still finer mesh moved barriers by up to 0.04 eV (3%) in eight cases, harder datasets at 600 eV by up to 0.01 eV (1%) in six, and a self-consistent density by as much in five. The fine mesh's own correction can be 0.2 eV (about 10%), so the path that the coarse one chose may not be quite the lowest. The cell's size wasn't tested. Relaxation volumes come from the coarse mesh, and were up to 12% off for five interstitials, and probably about 20% for copper's vacancy, though one doubtful test gave 50%. A hop that seemed to lie well under the highest had only one single point, which can miss its top.", "doubts": ["Some of these results are doubtful; see the notes after them."], "host": {"name": "Cu", "structure": "face-centred cubic", "space_group": "Fm-3m (225)", "r²SCAN lattice constants, Å": [3.574, 3.574, 3.574], "r²SCAN bulk modulus, under a uniform stretch with no relaxation, GPa": 162, "supercell": "108 sites, about 11 Å or more from their images"}, "traps": "In r²SCAN, a vacancy binds this guest by 4.49 eV. With vacancies in equilibrium, r²SCAN has only about 10^-24 of the guests as interstitials at 400 °C. So a measured diffusivity would be that much lower, unless the guest moves faster with vacancies, which wasn't calculated. Such traps lower the effective diffusivity, but not the steady permeation by interstitials.", "values": {"migration barrier in all three dimensions, eV": {"static": {"r²SCAN": 0.97, "r²SCAN+rVV10": 1.03, "PBEsol": 1.05, "RPBE": 0.84}, "with zero-point energies": {"r²SCAN": 0.97, "r²SCAN+rVV10": 1.03, "PBEsol": 1.05, "RPBE": 0.84}}, "agreement": "r²SCAN, r²SCAN+rVV10, PBEsol and RPBE put the lowest static barrier from 0.84 to 1.05 eV, a spread of 22% of r²SCAN's value.", "diffusivity": {"log₁₀ D, with D in m²/s": {"100 °C": {"r²SCAN": -20.5, "r²SCAN+rVV10": -21.3, "PBEsol": -21.6, "RPBE": -18.7}, "400 °C": {"r²SCAN": -14.6, "r²SCAN+rVV10": -15.1, "PBEsol": -15.2, "RPBE": -13.6}, "800 °C": {"r²SCAN": -11.9, "r²SCAN+rVV10": -12.2, "PBEsol": -12.3, "RPBE": -11.3}}, "activation energy at 400 °C, eV": {"r²SCAN": 0.98, "r²SCAN+rVV10": 1.04, "PBEsol": 1.06, "RPBE": 0.85}, "log₁₀ D₀ at 400 °C, with D₀ in m²/s": {"r²SCAN": -7.3, "r²SCAN+rVV10": -7.3, "PBEsol": -7.3, "RPBE": -7.3}}, "log₁₀ of the permeability, in atoms m⁻¹ s⁻¹": {"under I₂": {"100 °C": {"r²SCAN": -80.4, "r²SCAN+rVV10": -81.9, "PBEsol": -76.1, "RPBE": -70.2}, "400 °C": {"r²SCAN": -36.4, "r²SCAN+rVV10": -37.3, "PBEsol": -34.1, "RPBE": -30.8}, "800 °C": {"r²SCAN": -16.0, "r²SCAN+rVV10": -16.5, "PBEsol": -14.5, "RPBE": -12.5}}, "under HI and H₂": {"100 °C": {"r²SCAN": -82.1, "r²SCAN+rVV10": -83.4, "PBEsol": -77.9, "RPBE": -71.4}, "400 °C": {"r²SCAN": -37.6, "r²SCAN+rVV10": -38.3, "PBEsol": -35.3, "RPBE": -31.7}, "800 °C": {"r²SCAN": -16.9, "r²SCAN+rVV10": -17.4, "PBEsol": -15.4, "RPBE": -13.2}}}}, "the lowest form, in r²SCAN": {"form": "The guest is on a site of Cu, 0.04 Å from its centre. Site with no atom of its own within 0.7 Å: Cu (2.5 Å from the guest). An atom of Cu (2.8 Å from the guest) lies off the sites, or shares one. An atom of Cu (2.8 Å from the guest) lies off the sites, or shares one.", "guest's nearest atoms' distances, Å": {"Cu": [2.68, 2.69, 2.69, 2.7, 2.7, 2.7, 2.7, 2.76, 2.76, 2.76, 2.76, 2.78, 2.78]}, "guest's Bader charge, e": -0.13, "guest's Bader volume, Å³": 20.0, "quanta of the guest's vibrations, meV": [13, 14, 14], "relaxation volume, Å³": 38.3, "strain energy of the fixed cell, eV": 0.6, "atoms around the guest (x y z from it, Å)": "Cu -1.90 1.90 0.00; Cu -1.93 -1.88 0.00; Cu 1.88 1.93 0.00; Cu -1.93 0.04 -1.89; Cu -1.93 0.04 1.89; Cu -0.04 1.93 -1.89; Cu -0.04 1.93 1.89; Cu -0.27 -1.87 -2.01; Cu -0.27 -1.87 2.01; Cu 1.87 0.27 -2.01; Cu 1.87 0.27 2.01; Cu 1.82 -1.82 -1.07; Cu 1.82 -1.82 1.07"}, "the highest saddle for travel in all three dimensions, in r²SCAN": {"on a hop in which": "the guest moves 2.32 Å, an atom of Cu moves 2.28 Å and an atom of Cu moves 2.28 Å", "form": "The guest lies 1.39 Å from the nearest site, which is one of Cu. Sites with no atom of their own within 0.7 Å: Cu (1.4 Å from the guest), Cu (1.4 Å from the guest). An atom of Cu (2.3 Å from the guest) lies off the sites, or shares one. An atom of Cu (2.3 Å from the guest) lies off the sites, or shares one.", "guest's nearest atoms' distances, Å": {"Cu": [2.31, 2.31, 2.38, 2.38, 2.54, 2.54, 2.71, 2.71]}, "guest's Bader charge, e": -0.12, "guest's Bader volume, Å³": 19.0, "quanta of the guest's vibrations across the path, meV": [21, 21], "relaxation volume, Å³": 42.1, "strain energy of the fixed cell, eV": 0.72, "atoms around the guest (x y z from it, Å)": "Cu 0.00 2.22 -0.64; Cu 0.00 -0.64 2.22; Cu -2.22 -0.62 -0.62; Cu 2.22 -0.62 -0.62; Cu 0.00 -2.48 -0.56; Cu 0.00 -0.56 -2.48; Cu -1.88 1.37 1.37; Cu 1.88 1.37 1.37; Cu -1.80 -2.31 1.34; Cu 1.80 -2.31 1.34; Cu -1.80 1.34 -2.31; Cu 1.80 1.34 -2.31"}, "path": {"about": "These hops can be repeated without end, with any steps between forms that differ by under 0.35 Å, which are taken to have no barrier and aren't listed. Energies here are r²SCAN's with the quicker settings, which can be 0.1 eV or more off, over form A, which is the lowest. A form with no energy wasn't fully relaxed in DFT, and its shape may be a learned potential's.", "forms": {"A": {"energy, eV": 0.0, "form": "The guest is on a site of Cu, 0.04 Å from its centre. Site with no atom of its own within 0.7 Å: Cu (2.5 Å from the guest). An atom of Cu (2.8 Å from the guest) lies off the sites, or shares one. An atom of Cu (2.8 Å from the guest) lies off the sites, or shares one.", "guest's nearest atoms' distances, Å": {"Cu": [2.68, 2.69, 2.69, 2.7, 2.7, 2.7, 2.7, 2.76, 2.76, 2.76, 2.76, 2.78, 2.78]}}, "B": {"energy, eV": null, "form": "The guest is on a site of Cu, 0.06 Å from its centre. Site with no atom of its own within 0.7 Å: Cu (4.3 Å from the guest). An atom of Cu (4.1 Å from the guest) lies off the sites, or shares one. An atom of Cu (4.9 Å from the guest) lies off the sites, or shares one.", "guest's nearest atoms' distances, Å": {"Cu": [2.57, 2.61, 2.63, 2.64, 2.65, 2.66, 2.66, 2.67, 2.68, 2.7, 2.7, 2.75]}}, "C": {"energy, eV": null, "form": "The guest is on a site of Cu, 0.14 Å from its centre. Site with no atom of its own within 0.7 Å: Cu (3.7 Å from the guest). An atom of Cu (2.6 Å from the guest) lies off the sites, or shares one. An atom of Cu (4.7 Å from the guest) lies off the sites, or shares one.", "guest's nearest atoms' distances, Å": {"Cu": [2.56, 2.63, 2.63, 2.63, 2.63, 2.71, 2.71, 2.71, 2.72, 2.89, 2.89, 2.89, 2.9]}}}, "hops": [{"from": "A", "to": "B", "top, eV": null, "note": "No saddle was shown to join these forms. The path is a learned potential's or a straight one, which DFT checked only by single points."}, {"from": "B", "to": "C", "top, eV": null, "note": "No saddle was shown to join these forms. The path is a learned potential's or a straight one, which DFT checked only by single points."}, {"from": "C", "to": "C", "in which": "the guest moves 2.32 Å, an atom of Cu moves 2.28 Å and an atom of Cu moves 2.28 Å", "top, eV": 0.97}, {"from": "C", "to": "B", "top, eV": null, "note": "No saddle was shown to join these forms. The path is a learned potential's or a straight one, which DFT checked only by single points."}, {"from": "B", "to": "A", "top, eV": null, "note": "No saddle was shown to join these forms. The path is a learned potential's or a straight one, which DFT checked only by single points."}]}, "notes_on_the_results": {"doubts": ["The fixed cell holds 0.60 eV of strain with the lowest interstitial, and in a larger one its energy would probably be lower by half of that or more.", "The fixed cell holds 0.72 eV of strain with the highest saddle, and in a larger one its energy would probably be lower by half of that or more."]}, "run_times": ["a perfect crystal, relaxed in r²SCAN in VASP, 3 runs (1 atoms): 43 to 139 s each on 32 vCPUs (AMD EPYC).", "a perfect crystal, relaxed in PBEsol in VASP, 2 runs (1 atoms): 47 to 59 s each on 32 vCPUs (AMD EPYC).", "a perfect crystal, relaxed in RPBE in VASP, 2 runs (1 atoms): 54 to 70 s each on 32 vCPUs (AMD EPYC, Intel Xeon).", "a perfect crystal, relaxed in r²SCAN+rVV10 in VASP, 2 runs (1 atoms): 77 to 83 s each on 32 vCPUs (Intel Xeon).", "a reference gas, relaxed in r²SCAN in VASP, with its vibrations, 3 runs (2 atoms): 191 to 381 s each on 16 vCPUs (AMD EPYC, Intel Xeon).", "a reference gas, relaxed in PBEsol in VASP, with its vibrations, 3 runs (2 atoms): 65 to 195 s each on 16 vCPUs (AMD EPYC).", "a reference gas, relaxed in RPBE in VASP, with its vibrations, 3 runs (2 atoms): 65 to 102 s each on 16 vCPUs (AMD EPYC).", "a reference gas, relaxed in r²SCAN+rVV10 in VASP, with its vibrations, 3 runs (2 atoms): 435 to 550 s each on 16 vCPUs (AMD EPYC, Intel Xeon).", "single points in r²SCAN and r²SCAN+rVV10 in VASP, with Bader charges by critic2, and r²SCAN's levels on the fine mesh, 4 runs (108 to 109 atoms): 1,511 to 3,436 s each on 32 vCPUs (AMD EPYC, Intel Xeon).", "a PBEsol single point in VASP, on the coarse mesh, 4 runs (108 to 109 atoms): 657 to 1,195 s each on 16 vCPUs (AMD EPYC, Intel Xeon).", "a RPBE single point in VASP, on the coarse mesh, 4 runs (108 to 109 atoms): 669 to 907 s each on 16 vCPUs (AMD EPYC, Intel Xeon).", "a search for forms and paths with the learned potential PET-MAD-S 1.6, which only proposes structures (109 atoms): 1,907 s on 8 vCPUs (Intel Xeon).", "a search for forms and paths with the learned potential PET-OMat-S 1.0, which only proposes structures (109 atoms): 1,926 s on 8 vCPUs (Intel Xeon).", "the choice of the next runs, with any further paths from the learned potential PET-MAD-S 1.6, 7 runs: 3 to 73 s each on 4 vCPUs (AMD EPYC, Intel Xeon).", "a r²SCAN single point in VASP, to screen a proposed structure, 33 runs (109 atoms): 471 to 1,448 s each on 16 vCPUs (AMD EPYC, Intel Xeon).", "a r²SCAN relaxation in VASP, with the guest's force constants (109 atoms): 1,460 s on 32 vCPUs (AMD EPYC).", "a r²SCAN search for a saddle in VASP, with the guest's force constants and a descent to its ends, 3 runs (109 atoms): 1,771 to 9,791 s each on 32 vCPUs (AMD EPYC, Intel Xeon).", "PBEsol single points in VASP, with and without spin, 2 runs (109 atoms): 1,272 to 1,848 s each on 16 vCPUs (AMD EPYC, Intel Xeon)."]}